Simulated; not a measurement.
{"formula": "Sr4MgSi2N6", "space_group": "Fddd", "property": "elastic stiffness", "method": {"name": "r²SCAN, from the stresses under strains of about 1% with the atoms relaxed, at 0 K", "program": "dft", "known_error": "In our tests of r²SCAN on semiconductors and insulators without moments, the bulk modulus was typically 6% from the measured one (167 crystals), and the shear modulus 4%, mostly too high (57)."}, "notes": ["The constants are the independent ones, in Voigt's notation, with x along a and y in the plane of a and b.", "The first three moduli are a polycrystal's, as Hill's means of Reuss's and Voigt's bounds, and they give the sound speeds and the Debye temperature. The hydrostatic bulk modulus is a single crystal's, in the limit of zero pressure. The minimum conductivity is Cahill's estimate of what vibrations alone would carry in the same solid fully disordered, at high temperature, and isn't the crystal's.", "An elastically stable crystal can still have unstable vibrations.", "The remaining notes are on the crystal's structure and ground state.", "The gap in r²SCAN is typically 20 to 30% too narrow, by our tests."], "values": {"bulk_modulus_GPa": 93.9, "shear_modulus_GPa": 47.1, "young_modulus_GPa": 121, "poisson_ratio": 0.29, "elastically_stable": true, "elastic_constants_GPa": {"C11": 251, "C12": 33.2, "C13": 35.0, "C22": 160, "C23": 60.7, "C33": 182, "C44": 39.3, "C55": 31.8, "C66": 31.5}, "density_g_per_cm3": 4.27, "hydrostatic_bulk_modulus_GPa": 93.2, "bulk_modulus_bounds_GPa": [93.2, 94.6], "shear_modulus_bounds_GPa": [42.7, 51.5], "universal_anisotropy_index": 1.0, "bulk_over_shear_modulus": 1.99, "young_moduli_along_x_y_z_GPa": [241, 138, 157], "linear_compressibilities_along_x_y_z_per_TPa": [2.93, 4.31, 3.49], "longitudinal_sound_speed_km_per_s": 6.06, "transverse_sound_speed_km_per_s": 3.32, "mean_sound_speed_km_per_s": 3.7, "debye_temperature_K": 443, "minimum_lattice_thermal_conductivity_W_per_m_K": 1.1}, "structure": {"origin_choice": 2, "cell": {"a": 7.737, "b": 10.449, "c": 19.828}, "sites": [["Sr", "16g", 0.125, 0.125, 0.2912], ["Sr", "16g", 0.125, 0.125, 0.4741], ["Mg", "8a", 0.125, 0.125, 0.125], ["Si", "16e", 0.4675, 0.125, 0.125], ["N", "16f", 0.125, 0.4979, 0.125], ["N", "32h", 0.0871, 0.3707, 0.4456]], "relaxed_in": "r²SCAN", "starting_structure": "a guess, made by putting other elements into another crystal's structure, and relaxing or resizing it with learned potentials"}, "ground_state": {"method": "r²SCAN", "program": "dft", "energy_above_hull_meV_per_atom": 0, "magnetic_order": "none"}, "run_times": {"this_property": ["r²SCAN relaxation in a fixed cell for the elastic constants, 7 runs (26 atoms, 48 k-points): from 14 s (2 steps) to 31 s (5 steps) on 16 vCPUs (AMD EPYC), summing to 2.8 min."]}}